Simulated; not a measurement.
{"series": "Thermal ALD from Ru(acac)3 and Al(CH3)2Cl and then H2", "what_changes": "the film or its face", "about": "These values are gathered from the members' own records, and the series may have further members that aren't given here. A pair of members is compared in the methods that have both. The methods disagree on it if two put it in opposite orders, each by more than any stated margin, and it's otherwise too close to tell if one is within that margin. Signs are counted likewise. A percentage is null where the mean size is within the margin. Agreement between methods doesn't show that they're right.", "quantities": [{"quantity": "the lowest temperature at which one dose of the precursor by itself leaves a C atom a nm² in broken ligands, in K", "methods_and_checks": ["Our own mean-field simulations of thermal ALD on one face of the film, every 25 °C from 50 to 650 °C, with rate constants from plane-wave DFT: rev-vdW-DF2's structures and vibrations, and each functional's single points. Doses are 10 Pa of the precursor for 2 s and 100 Pa of each co-reactant for 10 s. optB88-vdW is close kin to rev-vdW-DF2, and RPBE has no dispersion, which can give a molecule a false barrier to landing. The model has only the film's own surface and buries free carbon only where a quantity says so, so it can miss the decomposition that ends a real window. It assumes that by-products never return, so that an uphill cycle can run, that a dose of Si or B limits itself, and that just one layer of a compound film can react in a cycle, and mixes freely. It also assumes that H and a co-reactant's own species don't crowd the precursor's, though in DFT's layers they do. Many windows rest on that, so a note gives rev-vdW-DF2's value with shared crowding where it differs. Each cycle has its own list of steps, whose choice can change a carbon-bearing precursor's growth hundreds of times, and decide whether there is any. A full layer can jam, since a step's products need their whole size in it, which can give a false lack of growth. Growth can be very sensitive to those sizes: making one residue 7% smaller cut one cycle's a hundredfold, and giving fragments that differ only in H their own sizes, in place of one, moved some onsets by over 200 K, in several functionals alike. Growth counts as the film's where it's near its composition, the precursor doesn't go on depositing with its residues, and no one foreign solid stays favoured, with over one atom a nm² of its foreign elements on the face, through all the doses (in unlimited growth, the precursor's) of the last cycle, or of most of the last ones where they swing. One usually is after some dose, so a real film may be impure. Growth doesn't count as self-limited where a longer dose of the precursor, or of a co-reactant with Al or Zn, was found to raise the deposit steeply, to several layers. All four functionals put every checked deposition from a halide, a carbonyl or RuO4 too far uphill, by about half of its enthalpy's mean size, so a lack of growth, or etching, may be false even where they agree. This model missed our pass mark against published processes (70% of each outcome right, and temperatures within 50 K, better than guessing their median and 75% in order). So did an earlier version, whose cases guided its changes. It ran at its own doses, on flat faces, and is fitted to no case, but wasn't built blind to any. Growth counted, self-limited or not, at any temperature that the paper tried, unless one foreign solid stayed favoured. The figures are rev-vdW-DF2's. Its new cases are too few for a pass. Of 6 processes that grew the metal, it grew it in 3, but all of those are just old cases with one more dose. In 6 that grew an oxide or a nitride, it grew no metal, but nothing else either. For 7 precursors, its temperatures of decomposition were a mean 219 K from the published ones (42% of the absolute temperature; +162 K with its sign), or 120 K (23%; +40 K) if their carbon can become graphite, against 85 K for guessing their median. Many of the published ones are only upper bounds, and one is disputed. On the old cases, which are no test of the changes, it grew the metal in 19 of the 24 that did (RPBE in 4, and rev-vdW-DF2 in 2 if every adsorbate crowds every other), and wrongly in 3 of the 11 that didn't. It was off by 78 K (16%; +58 K) in 18 lowest reported temperatures of growth, against 47 K for guessing, and by 267 K (50%; +255 K) in 8 of decomposition, or 126 K (24%; +37 K) with graphite, against 86 K. Temperatures outside 50 to 650 °C count as those ends, and without graphite 9 of the 15 precursors didn't decompose below 650 °C. Most of the processes that grew the metal burn the ligands of Ru, Rh or Ir, and none confirms the model's growth from a chloride, or of a silicide or an aluminide. The model also missed our pass mark on published processes for Co, Cu, Ni, Pt, W and four nitrides, with no silicide or aluminide among them. They were listed beforehand, but the model was then changed after runs on closely related cycles, and a few weren't calculated. In rev-vdW-DF2 it grew the metal in 13 of 15 that did (7 if every adsorbate crowds every other, and 4 in RPBE), though two of those were only a Cu precursor's own decomposition. The count stayed at 13 until more of nitrogen's steps were added, which made it 14, but that came after these results had been seen, so the gain is no test. It grew the metal in just 2 of 12 more that had been set aside as poorer tests. It grew a conducting nitride in 2 of 10 that did, and only from 450 °C. Of 28 that gave an oxide, another nitride or nothing, it wrongly grew the conductor in 11 (4 with that crowding), and nothing in 14. With O₂ or O₃ as the only co-reactant, all 12 processes of Co, Cu, Ni and W really gave oxides, but it gave the metal in 7. It was off by a mean 122 K (23% of the absolute temperature; +89 K with its sign) in 11 lowest reported temperatures of growth, most of all on the nitrides, against 79 K for guessing their median. In 11 temperatures of decomposition, many only bounds and none on Cu or Ni, it was off by 264 K (51%; +264 K), or 135 K (26%; +84 K) with graphite, against 66 K. Those figures count as 650 °C the 2 that didn't grow below that, and the 7 that didn't decompose (1 with graphite)."], "members": [{"member": "RuAl(100)", "note": "Perhaps lower in rev-vdW-DF2, r²SCAN+rVV10 and optB88-vdW. The precursor's carbon has no sink in the model's main runs, so any that stays shuts the face, and limits the growth by assumption. A lack of deposition by the precursor alone, or a window's upper end, is therefore no sign that it's stable. In the other limit, if its carbon can also become graphite with no barrier, which may be too easy, the precursor alone still stops up to 650 °C in rev-vdW-DF2. Other residues, or fragments that don't reach bare C, can still shut the face, so that is no sign of stability either. Near or below the simulated amounts of O*, DFT's layers rebuild the face or react, so their saturation is unsure, and a real face may go on reacting.", "rev-vdW-DF2": 323.0, "r²SCAN+rVV10": 323.0, "optB88-vdW": 323.0, "RPBE": 348.0}, {"member": "RuAl(110)", "note": "None up to 923 K in RPBE. Perhaps lower in rev-vdW-DF2, r²SCAN+rVV10 and optB88-vdW. As the precursor lands, a ligand already lets go of much of its hold on the metal, so its binding includes that, and its first barriers aren't those of the whole molecule. Whether a search finds such a form is partly chance, and can make similar precursors' binding differ by over 2 eV. The precursor's carbon has no sink in the model's main runs, so any that stays shuts the face, and limits the growth by assumption. A lack of deposition by the precursor alone, or a window's upper end, is therefore no sign that it's stable. In the other limit, if its carbon can also become graphite with no barrier, which may be too easy, the precursor alone first goes on depositing at 500 °C in rev-vdW-DF2. Only bare C atoms and chains become graphite, so any other fragments can jam the face, and delay that by over 100 K.", "rev-vdW-DF2": 323.0, "r²SCAN+rVV10": 323.0, "optB88-vdW": 323.0}], "agreement": {"margin": 25.0, "all methods but RPBE": {"on_each_member's_sign": {"agree": 2, "disagree": 0}, "on_each_pair's_order": {"agree": 0, "disagree": 0, "too_close_to_tell": 1}}, "all methods": {"on_each_member's_sign": {"agree": 2, "disagree": 0}, "on_each_pair's_order": {"agree": 0, "disagree": 0, "too_close_to_tell": 1}}, "r²SCAN+rVV10 against rev-vdW-DF2": {"on_each_member's_sign": {"agree": 2, "disagree": 0}, "on_each_pair's_order": {"agree": 0, "disagree": 0, "too_close_to_tell": 1}, "mean_difference": 0.0, "mean_absolute_difference_as_percent_of_the_mean_size": 0.0, "mean_absolute_difference_in_changes_between_members_as_percent_of_their_mean_size": null}, "optB88-vdW against rev-vdW-DF2": {"on_each_member's_sign": {"agree": 2, "disagree": 0}, "on_each_pair's_order": {"agree": 0, "disagree": 0, "too_close_to_tell": 1}, "mean_difference": 0.0, "mean_absolute_difference_as_percent_of_the_mean_size": 0.0, "mean_absolute_difference_in_changes_between_members_as_percent_of_their_mean_size": null}}}, {"quantity": "the width of the film's window of self-limited growth up to 400 °C, in K (25 for each temperature in it)", "methods_and_checks": ["Our own mean-field simulations of thermal ALD on one face of the film, every 25 °C from 50 to 650 °C, with rate constants from plane-wave DFT: rev-vdW-DF2's structures and vibrations, and each functional's single points. Doses are 10 Pa of the precursor for 2 s and 100 Pa of each co-reactant for 10 s. optB88-vdW is close kin to rev-vdW-DF2, and RPBE has no dispersion, which can give a molecule a false barrier to landing. The model has only the film's own surface and buries free carbon only where a quantity says so, so it can miss the decomposition that ends a real window. It assumes that by-products never return, so that an uphill cycle can run, that a dose of Si or B limits itself, and that just one layer of a compound film can react in a cycle, and mixes freely. It also assumes that H and a co-reactant's own species don't crowd the precursor's, though in DFT's layers they do. Many windows rest on that, so a note gives rev-vdW-DF2's value with shared crowding where it differs. Each cycle has its own list of steps, whose choice can change a carbon-bearing precursor's growth hundreds of times, and decide whether there is any. A full layer can jam, since a step's products need their whole size in it, which can give a false lack of growth. Growth can be very sensitive to those sizes: making one residue 7% smaller cut one cycle's a hundredfold, and giving fragments that differ only in H their own sizes, in place of one, moved some onsets by over 200 K, in several functionals alike. Growth counts as the film's where it's near its composition, the precursor doesn't go on depositing with its residues, and no one foreign solid stays favoured, with over one atom a nm² of its foreign elements on the face, through all the doses (in unlimited growth, the precursor's) of the last cycle, or of most of the last ones where they swing. One usually is after some dose, so a real film may be impure. Growth doesn't count as self-limited where a longer dose of the precursor, or of a co-reactant with Al or Zn, was found to raise the deposit steeply, to several layers. All four functionals put every checked deposition from a halide, a carbonyl or RuO4 too far uphill, by about half of its enthalpy's mean size, so a lack of growth, or etching, may be false even where they agree. This model missed our pass mark against published processes (70% of each outcome right, and temperatures within 50 K, better than guessing their median and 75% in order). So did an earlier version, whose cases guided its changes. It ran at its own doses, on flat faces, and is fitted to no case, but wasn't built blind to any. Growth counted, self-limited or not, at any temperature that the paper tried, unless one foreign solid stayed favoured. The figures are rev-vdW-DF2's. Its new cases are too few for a pass. Of 6 processes that grew the metal, it grew it in 3, but all of those are just old cases with one more dose. In 6 that grew an oxide or a nitride, it grew no metal, but nothing else either. For 7 precursors, its temperatures of decomposition were a mean 219 K from the published ones (42% of the absolute temperature; +162 K with its sign), or 120 K (23%; +40 K) if their carbon can become graphite, against 85 K for guessing their median. Many of the published ones are only upper bounds, and one is disputed. On the old cases, which are no test of the changes, it grew the metal in 19 of the 24 that did (RPBE in 4, and rev-vdW-DF2 in 2 if every adsorbate crowds every other), and wrongly in 3 of the 11 that didn't. It was off by 78 K (16%; +58 K) in 18 lowest reported temperatures of growth, against 47 K for guessing, and by 267 K (50%; +255 K) in 8 of decomposition, or 126 K (24%; +37 K) with graphite, against 86 K. Temperatures outside 50 to 650 °C count as those ends, and without graphite 9 of the 15 precursors didn't decompose below 650 °C. Most of the processes that grew the metal burn the ligands of Ru, Rh or Ir, and none confirms the model's growth from a chloride, or of a silicide or an aluminide. The model also missed our pass mark on published processes for Co, Cu, Ni, Pt, W and four nitrides, with no silicide or aluminide among them. They were listed beforehand, but the model was then changed after runs on closely related cycles, and a few weren't calculated. In rev-vdW-DF2 it grew the metal in 13 of 15 that did (7 if every adsorbate crowds every other, and 4 in RPBE), though two of those were only a Cu precursor's own decomposition. The count stayed at 13 until more of nitrogen's steps were added, which made it 14, but that came after these results had been seen, so the gain is no test. It grew the metal in just 2 of 12 more that had been set aside as poorer tests. It grew a conducting nitride in 2 of 10 that did, and only from 450 °C. Of 28 that gave an oxide, another nitride or nothing, it wrongly grew the conductor in 11 (4 with that crowding), and nothing in 14. With O₂ or O₃ as the only co-reactant, all 12 processes of Co, Cu, Ni and W really gave oxides, but it gave the metal in 7. It was off by a mean 122 K (23% of the absolute temperature; +89 K with its sign) in 11 lowest reported temperatures of growth, most of all on the nitrides, against 79 K for guessing their median. In 11 temperatures of decomposition, many only bounds and none on Cu or Ni, it was off by 264 K (51%; +264 K), or 135 K (26%; +84 K) with graphite, against 66 K. Those figures count as 650 °C the 2 that didn't grow below that, and the 7 that didn't decompose (1 with graphite)."], "members": [{"member": "RuAl(100)", "note": "The precursor's carbon has no sink in the model's main runs, so any that stays shuts the face, and limits the growth by assumption. A lack of deposition by the precursor alone, or a window's upper end, is therefore no sign that it's stable. In the other limit, if its carbon can also become graphite with no barrier, which may be too easy, the precursor alone still stops up to 650 °C in rev-vdW-DF2. Other residues, or fragments that don't reach bare C, can still shut the face, so that is no sign of stability either. Near or below the simulated amounts of O*, DFT's layers rebuild the face or react, so their saturation is unsure, and a real face may go on reacting.", "rev-vdW-DF2": 0.0, "r²SCAN+rVV10": 0.0, "optB88-vdW": 0.0, "RPBE": 0.0}, {"member": "RuAl(110)", "note": "With shared crowding, 25 K. As the precursor lands, a ligand already lets go of much of its hold on the metal, so its binding includes that, and its first barriers aren't those of the whole molecule. Whether a search finds such a form is partly chance, and can make similar precursors' binding differ by over 2 eV. The precursor's carbon has no sink in the model's main runs, so any that stays shuts the face, and limits the growth by assumption. A lack of deposition by the precursor alone, or a window's upper end, is therefore no sign that it's stable. In the other limit, if its carbon can also become graphite with no barrier, which may be too easy, the precursor alone first goes on depositing at 500 °C in rev-vdW-DF2. Only bare C atoms and chains become graphite, so any other fragments can jam the face, and delay that by over 100 K. At 275 to 300 °C in rev-vdW-DF2; 300 °C in r²SCAN+rVV10; 275 to 300 °C in optB88-vdW the cycles don't settle, but swing, and their mean is given. Such swings need the model's uniform layer, and may not be real.", "rev-vdW-DF2": 0.0, "r²SCAN+rVV10": 0.0, "optB88-vdW": 0.0, "RPBE": 0.0}], "agreement": {"margin": 25.0, "all methods but RPBE": {"on_each_member's_sign": {"agree": 0, "disagree": 0, "too_close_to_tell": 2}, "on_each_pair's_order": {"agree": 0, "disagree": 0, "too_close_to_tell": 1}}, "all methods": {"on_each_member's_sign": {"agree": 0, "disagree": 0, "too_close_to_tell": 2}, "on_each_pair's_order": {"agree": 0, "disagree": 0, "too_close_to_tell": 1}}, "r²SCAN+rVV10 against rev-vdW-DF2": {"on_each_member's_sign": {"agree": 0, "disagree": 0, "too_close_to_tell": 2}, "on_each_pair's_order": {"agree": 0, "disagree": 0, "too_close_to_tell": 1}, "mean_difference": 0.0, "mean_absolute_difference_as_percent_of_the_mean_size": null, "mean_absolute_difference_in_changes_between_members_as_percent_of_their_mean_size": null}, "optB88-vdW against rev-vdW-DF2": {"on_each_member's_sign": {"agree": 0, "disagree": 0, "too_close_to_tell": 2}, "on_each_pair's_order": {"agree": 0, "disagree": 0, "too_close_to_tell": 1}, "mean_difference": 0.0, "mean_absolute_difference_as_percent_of_the_mean_size": null, "mean_absolute_difference_in_changes_between_members_as_percent_of_their_mean_size": null}, "RPBE against rev-vdW-DF2": {"on_each_member's_sign": {"agree": 0, "disagree": 0, "too_close_to_tell": 2}, "on_each_pair's_order": {"agree": 0, "disagree": 0, "too_close_to_tell": 1}, "mean_difference": 0.0, "mean_absolute_difference_as_percent_of_the_mean_size": null, "mean_absolute_difference_in_changes_between_members_as_percent_of_their_mean_size": null}}}]}